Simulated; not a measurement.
{"material": "F-43m InP(100) on I4/mmm Sr₃Ti₂O₇(001)", "family": "junctions of semiconductors and insulators", "design": {"substrate": "Sr3Ti2O7", "film": "InP", "fit": 1}, "method": "One abrupt interface between two stoichiometric slabs in vacuum, at 0 K, with the film strained to the substrate. Indices are on the axes of each space group's standard setting. Each crystal was relaxed beforehand in r²SCAN+rVV10 in VASP. The learned potential PET-MAD ranked its faces and endings, and with D3 chose the arrangement, and but for magnetic metals and some other magnets set the film's thinning and inner displacements and each slab's far face, which DFT holds as they are. r²SCAN+rVV10 in our DFT code (PAW, 480 eV, dipole correction) relaxed up to 6 Å on each side of the interface, and the same atoms of each slab alone, for up to three pairs of endings. The values are those of the pair with the highest work of separation less the cost of its two cuts, which is the potential's less what the bare slabs gain in DFT. Band edges are those of the unstrained bulk crystals in HSE06, plus any spin–orbit shift from r²SCAN in VASP, lined up by the atoms' potentials in each slab's middle, and followed to the interface along any field there.", "check_against_measurements": {"summary": "The valence offsets were compared with published measurements on 103 pairs, whatever face was measured, and the conduction offsets on 40, many of them derived from measured gaps. They were 0.91 and 0.93 eV off (root mean square). Half of the valence offsets were within 0.38 eV, but 19 missed by over 1 eV, and the worst by 3.9 eV. Sorted afterwards, those with a face that is said to be made neutral by a partly filled plane, or with a warning of a field, did no better than predicting no change, and those with a gap of over 6 eV were about 1.2 eV off. The work and the dipole are unchecked. About a fifth of the library was added after this comparison: most of its magnets, ordered alloys and semimetals, every crystal of over 24 atoms, and those with Pr, Nd or a noble gas.", "properties": {"valence offset": {"bar": "missed, with a mean error in a change of 0.92 eV, against a bar of 0.35 and 1.76 for predicting no change", "least_change_taken_as_resolved": "0.95 eV"}, "conduction offset": {"bar": "missed, with a mean error in a change of 0.70 eV, against a bar of 0.35 and 1.42 for predicting no change", "least_change_taken_as_resolved": "0.95 eV"}}}, "known_limit": "Our DFT code often warns that a k-mesh, which is shifted off Γ, lacks the crystal's symmetry. For 107 bulk crystals with that warning, the HSE06 gaps were within 0.1 eV of VASP's. Its effect on the slabs is untested.", "warnings": ["Nothing tests how far the two crystals would react in time, or whether this interface could be grown. Other faces, endings or oxygen contents can give very different values."], "caution": "Some of these results are doubtful; see the notes after them.", "substrate": {"formula": "Sr3Ti2O7", "space_group": "I4/mmm", "lattice_lengths_A": [3.896, 3.896, 20.329], "face": "(001)", "cells_in_the_ending": 1, "outer_planes_before_relaxing": "SrO, TiO₂ at 2.0 Å", "on_the_relaxed_bare_face": "each element's outermost atom lies at a depth of 0.0 Å for O, 0.2 Å for Sr and 1.9 Å for Ti", "hse06_gap_eV": 3.45, "r2scan_rvv10_gap_without_spin_orbit_coupling_eV": 2.35, "spin_orbit_coupling_included": true, "bare_ionisation_energy_eV": 4.76, "bare_electron_affinity_eV": 1.31}, "film": {"formula": "InP", "space_group": "F-43m", "lattice_lengths_A": [5.886, 5.886, 5.886], "face": "(100)", "cells_in_the_ending": 2, "outer_planes_before_relaxing": "In, P₂ at 1.5 Å, In₂ at 2.9 Å", "on_the_relaxed_bare_face": "each element's outermost atom lies at a depth of 0.0 Å for In and 0.2 Å for P", "note": "The lattice lengths are the unstrained crystal's, and the bare levels the strained film's.", "hse06_gap_eV": 1.38, "r2scan_rvv10_gap_without_spin_orbit_coupling_eV": 1.06, "spin_orbit_coupling_included": true, "bare_ionisation_energy_eV": 5.39, "bare_electron_affinity_eV": 4.01}, "fit": "4 cells of InP(100) on 5 of Sr₃Ti₂O₇(001), with [01-1] along [2-10], in 75.9 Å² and 184 atoms; the film is strained by +4.7% and +4.7% in the plane and −5.7% along its normal", "values": {"valence_offset_eV": 1.85, "conduction_offset_eV": -0.23, "work_of_separation_J_per_m2": 0.74, "shortest_distance_across_A": 2.16, "interface_dipole_eV": 2.48, "alignment": "straddling (type I), with the lower conduction edge in InP and the higher valence edge in InP"}, "standard_errors": {}, "definitions": {"valence_offset_eV": "The film's valence edge less the substrate's.", "conduction_offset_eV": "The film's conduction edge less the substrate's.", "work_of_separation_J_per_m2": "The energy to part the interface into two relaxed slabs, with the film still strained.", "shortest_distance_across_A": "The shortest distance between an atom of the substrate and one of the film.", "interface_dipole_eV": "How far joining raises the film's levels against the substrate's, from where a common vacuum level puts them."}, "search": ["the learned potential PET-MAD, with D3's dispersion, relaxed 32 placings of 2 pairs of endings, and has a work of separation of 0.75 J/m² for this one", "Sr₃Ti₂O₇ ends, before relaxing and in one cell of its face, in SrO, TiO₂ at 2.0 Å", "InP(100) is made neutral by a partly filled outer plane, and ends, before relaxing and in 2 cells of its face, in In, P₂ at 1.5 Å, In₂ at 2.9 Å"], "other_endings": ["in the same DFT with InP ending in P, In₂ at 1.5 Å, P₂ at 2.9 Å, which ranks 0.36 J/m² behind: valence offset +1.41 eV, conduction offset −0.66 eV, dipole +3.15 eV and work of separation 0.70 J/m², with a bare ionisation energy of 6.50 eV for InP and P–O nearest across (its joined cell's furthest atom, of P, moved 1.27 Å; less sure, for states deep in a bare slab's gap, a rearranged joined cell and the start of a reaction or of mixing)"], "bonding": "shortest distance across 2.16 Å (In–O, the film's atom first); contacts within 1.17 times their covalent radii and 0.7 Å of both atoms' shortest: In–O 2.6 per nm² at 2.16 Å, P–Sr 5.3 per nm² at 3.14–3.50 Å", "structure": {"cell_A": [[3.896, 7.792, 0.0], [-7.792, 3.896, 0.0], [0.0, 0.0, 53.76]], "symbols": "O Sr Ti O O Sr O O O Ti Sr O O Sr Ti O O Sr O O O Ti Sr O O Sr Ti O O Sr O O O Ti Sr O O Sr Ti O O Sr O O O Ti Sr O O Sr Ti O O Sr O O O Ti Sr O O Sr Ti O O Sr O O O Ti Sr O O Sr Ti O O Sr O O O Ti Sr O O Sr Ti O O Sr O O O Ti Sr O O Sr Ti O O Sr O O O Ti Sr O O Sr Ti O O Sr O O O Ti Sr O In P P In In P P In In P P In In P P In In P P In In P P In In P P In In P P In In P P In In P P In In P P In In P P In In P P In In P P In In P P In In P P In", "substrate_atoms": 120, "positions_from_the_learned_potential_A": [[-0.0, 7.79, 6.58], [-1.94, 5.85, 6.78], [-3.89, 3.9, 8.49], [-0.0, 5.84, 8.53], [-1.95, 7.79, 8.53], [-1.94, 5.85, 10.51], [-3.9, 3.89, 10.5], [-3.9, 5.84, 12.44], [-1.95, 3.9, 12.44], [-3.9, 3.9, 12.46], [-1.95, 5.84, 14.23], [-3.9, 3.9, 14.42], [-1.95, 5.84, 16.71], [-3.9, 3.9, 16.9], [-1.95, 5.84, 18.66], [-1.95, 7.79, 18.69], [-0.0, 5.84, 18.69], [-3.9, 3.9, 20.65], [-1.96, 5.9, 20.71], [-1.95, 3.91, 22.62], [-3.87, 5.85, 22.68], [-1.95, 5.85, 22.61], [-3.91, 3.91, 24.52], [-1.96, 5.72, 24.8], [-3.9, 3.89, 6.58], [-1.94, 9.74, 6.78], [-3.89, 7.79, 8.49], [-0.0, 9.74, 8.53], [-5.85, 3.89, 8.53], [-1.94, 9.74, 10.51], [-3.9, 7.79, 10.5], [-3.9, 9.74, 12.44], [-1.95, 7.79, 12.44], [-3.9, 7.79, 12.46], [-1.95, 9.74, 14.23], [-3.9, 7.79, 14.42], [-1.95, 9.74, 16.71], [-3.9, 7.79, 16.9], [-1.95, 9.74, 18.66], [-5.84, 3.9, 18.69], [-0.0, 9.74, 18.69], [-3.94, 7.8, 20.65], [-1.93, 9.69, 20.71], [-1.95, 7.8, 22.82], [-3.87, 9.74, 22.63], [-1.96, 9.73, 22.6], [-3.98, 7.77, 24.49], [-1.95, 9.87, 24.79], [-3.9, 7.79, 6.58], [-5.84, 5.85, 6.78], [-7.79, 3.9, 8.49], [-3.9, 5.84, 8.53], [1.95, 3.89, 8.53], [-5.84, 5.85, 10.51], [3.89, 7.79, 10.5], [0.0, 1.95, 12.44], [-5.84, 3.9, 12.44], [0.0, 0.0, 12.46], [-5.84, 5.84, 14.23], [-7.79, 3.9, 14.42], [-5.84, 5.84, 16.71], [0.0, 0.0, 16.9], [-5.84, 5.84, 18.66], [1.95, 3.9, 18.69], [-3.9, 5.84, 18.69], [3.86, 7.8, 20.63], [-5.78, 5.83, 20.6], [-5.83, 3.88, 22.62], [0.01, 1.95, 22.45], [-5.84, 5.84, 22.62], [-0.04, 0.09, 24.33], [-5.95, 5.95, 24.44], [3.89, 7.79, 6.58], [1.96, 5.85, 6.78], [0.01, 3.9, 8.49], [-3.9, 9.74, 8.53], [1.95, 7.79, 8.53], [1.95, 5.85, 10.51], [-0.0, 3.89, 10.5], [0.0, 5.84, 12.44], [-5.84, 7.79, 12.44], [0.0, 3.9, 12.46], [1.95, 5.84, 14.23], [0.0, 3.9, 14.42], [1.95, 5.84, 16.71], [0.0, 3.9, 16.9], [1.95, 5.84, 18.66], [1.95, 7.79, 18.69], [-3.9, 9.74, 18.69], [0.03, 3.88, 20.63], [1.95, 5.84, 20.61], [1.95, 3.91, 22.52], [-0.02, 5.85, 22.65], [1.94, 5.84, 22.67], [0.02, 3.78, 24.33], [1.97, 5.86, 24.5], [-0.0, 3.89, 6.58], [-1.94, 1.95, 6.78], [0.01, 7.79, 8.49], [-0.0, 1.95, 8.53], [-1.95, 3.89, 8.53], [-1.94, 1.95, 10.51], [-0.0, 7.79, 10.5], [-3.9, 1.95, 12.44], [1.95, 7.79, 12.44], [0.0, 7.79, 12.46], [-1.95, 1.95, 14.23], [0.0, 7.79, 14.42], [-1.95, 1.95, 16.71], [0.0, 7.79, 16.9], [-1.95, 1.95, 18.66], [-1.95, 3.9, 18.69], [-0.0, 1.95, 18.69], [0.04, 7.78, 20.64], [-2.01, 1.97, 20.6], [1.94, 7.78, 22.51], [-0.02, 9.74, 22.68], [-1.98, 1.95, 22.62], [0.07, 7.82, 24.49], [-1.82, 1.84, 24.43], [-4.87, 6.81, 47.18], [0.79, 3.99, 47.04], [-2.73, 5.75, 47.04], [-3.9, 3.9, 45.57], [-1.95, 7.79, 45.57], [-0.0, 6.82, 44.16], [-1.95, 2.92, 44.16], [-4.88, 6.81, 42.78], [-0.98, 4.87, 42.78], [0.97, 3.89, 41.39], [-2.93, 5.84, 41.39], [-3.9, 3.89, 40.0], [-1.95, 7.79, 40.0], [-0.01, 6.81, 38.62], [-1.95, 2.92, 38.62], [-4.88, 6.81, 37.23], [-0.98, 4.87, 37.23], [0.97, 3.89, 35.84], [-2.93, 5.84, 35.84], [-3.9, 3.89, 34.45], [-1.95, 7.79, 34.45], [-0.01, 6.81, 33.06], [-1.95, 2.92, 33.06], [-4.88, 6.81, 31.68], [-0.98, 4.87, 31.68], [0.96, 3.87, 30.24], [-2.94, 5.81, 30.35], [-3.91, 3.89, 28.91], [-0.01, 1.95, 28.74], [0.06, 7.14, 27.56], [-2.06, 2.98, 27.34], [-1.42, 5.33, 26.84], [0.97, 8.76, 47.18], [-1.16, 9.83, 47.04], [3.12, 7.7, 47.04], [1.94, 5.84, 45.57], [-0.01, 1.95, 45.57], [-5.85, 4.87, 44.16], [-3.9, 8.76, 44.16], [0.97, 8.76, 42.78], [-2.93, 10.71, 42.78], [-0.98, 9.74, 41.39], [2.92, 7.79, 41.39], [1.94, 5.84, 40.0], [-0.01, 1.94, 40.0], [-5.85, 4.87, 38.62], [-3.9, 8.76, 38.62], [0.97, 8.76, 37.23], [-2.93, 10.71, 37.23], [-0.98, 9.74, 35.84], [2.92, 7.79, 35.84], [1.94, 5.84, 34.45], [-0.01, 1.94, 34.45], [-5.85, 4.87, 33.06], [-3.9, 8.76, 33.06], [0.97, 8.76, 31.68], [-2.93, 10.71, 31.68], [-0.97, 9.76, 30.35], [2.93, 7.82, 30.24], [1.94, 5.84, 28.87], [-1.96, 7.79, 29.07], [-5.75, 4.81, 27.34], [-3.98, 8.44, 27.56], [-2.48, 10.24, 26.84]], "relaxed_positions_A": [[-0.0, 7.79, 6.58], [-1.94, 5.85, 6.78], [-3.89, 3.9, 8.49], [-0.0, 5.84, 8.53], [-1.95, 7.79, 8.53], [-1.94, 5.85, 10.51], [-3.9, 3.89, 10.5], [-3.9, 5.84, 12.44], [-1.95, 3.9, 12.44], [-3.9, 3.9, 12.46], [-1.95, 5.84, 14.23], [-3.9, 3.9, 14.42], [-1.95, 5.84, 16.71], [-3.9, 3.9, 16.9], [-1.95, 5.84, 18.66], [-1.95, 7.79, 18.69], [0.0, 5.84, 18.69], [-3.9, 3.9, 20.66], [-1.96, 5.89, 20.7], [-1.95, 3.91, 22.62], [-3.87, 5.84, 22.66], [-1.95, 5.84, 22.6], [-3.91, 3.9, 24.51], [-1.96, 5.73, 24.78], [-3.9, 3.89, 6.58], [-1.94, 9.74, 6.78], [-3.89, 7.79, 8.49], [-0.0, 9.74, 8.53], [-5.85, 3.89, 8.53], [-1.94, 9.74, 10.51], [-3.9, 7.79, 10.5], [-3.9, 9.74, 12.44], [-1.95, 7.79, 12.44], [-3.9, 7.79, 12.46], [-1.95, 9.74, 14.23], [-3.9, 7.79, 14.42], [-1.95, 9.74, 16.71], [-3.9, 7.79, 16.9], [-1.95, 9.74, 18.66], [-5.84, 3.9, 18.69], [0.0, 9.74, 18.69], [-3.94, 7.8, 20.65], [-1.94, 9.69, 20.7], [-1.95, 7.79, 22.79], [-3.87, 9.75, 22.63], [-1.96, 9.74, 22.6], [-3.96, 7.78, 24.48], [-1.94, 9.85, 24.78], [-3.9, 7.79, 6.58], [-5.84, 5.85, 6.78], [-7.79, 3.9, 8.49], [-3.9, 5.84, 8.53], [1.95, 3.89, 8.53], [-5.84, 5.85, 10.51], [3.89, 7.79, 10.5], [0.0, 1.95, 12.44], [-5.84, 3.9, 12.44], [0.0, 0.0, 12.46], [-5.84, 5.84, 14.23], [-7.79, 3.9, 14.42], [-5.84, 5.84, 16.71], [0.0, 0.0, 16.9], [-5.84, 5.84, 18.66], [1.95, 3.9, 18.69], [-3.9, 5.84, 18.69], [3.86, 7.8, 20.64], [-5.78, 5.82, 20.6], [-5.84, 3.88, 22.62], [0.0, 1.95, 22.46], [-5.84, 5.84, 22.62], [-0.04, 0.09, 24.34], [-5.95, 5.95, 24.44], [3.89, 7.79, 6.58], [1.96, 5.85, 6.78], [0.01, 3.9, 8.49], [-3.9, 9.74, 8.53], [1.95, 7.79, 8.53], [1.95, 5.85, 10.51], [-0.0, 3.89, 10.5], [0.0, 5.84, 12.44], [-5.84, 7.79, 12.44], [0.0, 3.9, 12.46], [1.95, 5.84, 14.23], [0.0, 3.9, 14.42], [1.95, 5.84, 16.71], [0.0, 3.9, 16.9], [1.95, 5.84, 18.66], [1.95, 7.79, 18.69], [-3.9, 9.74, 18.69], [0.03, 3.88, 20.64], [1.95, 5.84, 20.61], [1.95, 3.91, 22.51], [-0.02, 5.84, 22.64], [1.94, 5.84, 22.67], [0.03, 3.8, 24.34], [1.96, 5.85, 24.5], [-0.0, 3.89, 6.58], [-1.94, 1.95, 6.78], [0.01, 7.79, 8.49], [-0.0, 1.95, 8.53], [-1.95, 3.89, 8.53], [-1.94, 1.95, 10.51], [-0.0, 7.79, 10.5], [-3.9, 1.95, 12.44], [1.95, 7.79, 12.44], [0.0, 7.79, 12.46], [-1.95, 1.95, 14.23], [0.0, 7.79, 14.42], [-1.95, 1.95, 16.71], [0.0, 7.79, 16.9], [-1.95, 1.95, 18.66], [-1.95, 3.9, 18.69], [0.0, 1.95, 18.69], [0.04, 7.78, 20.65], [-2.01, 1.97, 20.6], [1.94, 7.78, 22.51], [-0.02, 9.75, 22.67], [-1.96, 1.95, 22.62], [0.06, 7.8, 24.49], [-1.83, 1.84, 24.44], [-4.87, 6.81, 47.22], [0.78, 3.99, 47.08], [-2.73, 5.75, 47.08], [-3.9, 3.9, 45.61], [-1.95, 7.79, 45.61], [-0.0, 6.82, 44.21], [-1.96, 2.92, 44.2], [-4.88, 6.82, 42.82], [-0.98, 4.87, 42.82], [0.97, 3.89, 41.43], [-2.93, 5.84, 41.43], [-3.9, 3.89, 40.04], [-1.96, 7.79, 40.04], [-0.01, 6.82, 38.66], [-1.96, 2.92, 38.66], [-4.88, 6.82, 37.27], [-0.98, 4.87, 37.27], [0.97, 3.89, 35.88], [-2.93, 5.84, 35.88], [-3.9, 3.89, 34.49], [-1.96, 7.79, 34.49], [-0.01, 6.82, 33.11], [-1.96, 2.92, 33.11], [-4.88, 6.82, 31.72], [-0.98, 4.87, 31.72], [0.96, 3.87, 30.27], [-2.94, 5.82, 30.38], [-3.9, 3.89, 28.94], [-0.01, 1.95, 28.76], [0.06, 7.15, 27.56], [-2.06, 2.98, 27.34], [-1.46, 5.35, 26.85], [0.97, 8.76, 47.22], [-1.16, 9.83, 47.08], [3.12, 7.7, 47.08], [1.94, 5.85, 45.61], [-0.01, 1.95, 45.61], [-5.85, 4.87, 44.21], [-3.9, 8.76, 44.2], [0.97, 8.76, 42.82], [-2.93, 10.71, 42.82], [-0.98, 9.74, 41.43], [2.91, 7.79, 41.43], [1.94, 5.84, 40.04], [-0.01, 1.95, 40.04], [-5.85, 4.87, 38.66], [-3.9, 8.76, 38.66], [0.97, 8.76, 37.27], [-2.93, 10.71, 37.27], [-0.98, 9.74, 35.88], [2.91, 7.79, 35.88], [1.94, 5.84, 34.49], [-0.01, 1.95, 34.49], [-5.85, 4.87, 33.11], [-3.9, 8.76, 33.11], [0.97, 8.76, 31.72], [-2.93, 10.71, 31.72], [-0.97, 9.76, 30.38], [2.92, 7.81, 30.27], [1.94, 5.84, 28.88], [-1.96, 7.79, 29.09], [-5.74, 4.81, 27.34], [-3.97, 8.43, 27.55], [-2.45, 10.23, 26.85]], "largest_force_eV_per_A": 0.061}, "notes_on_the_results": {"warnings": ["InP's bare levels, and so the dipole, are those of its partly filled plane, and may be far from a real surface's. So may the line-up, where the crystals hardly bond."]}, "run_times": ["structure search with the learned potential PET-MAD and D3 (184 atoms): 440 s on 16 vCPUs (AMD EPYC).", "r²SCAN+rVV10 potentials and edges of a bulk crystal in our DFT code, 2 runs (2 to 12 atoms): 9 to 13 s each on 16 vCPUs (AMD EPYC, Intel Xeon).", "HSE06 band edges of a bulk crystal in our DFT code, 2 runs (2 to 12 atoms): 14 to 19 s each on 16 vCPUs (AMD EPYC, Intel Xeon).", "r²SCAN+rVV10 relaxation of a slab in our DFT code, 6 runs (64 to 184 atoms): 52 to 3,314 s each on 16 vCPUs (Intel Xeon).", "r²SCAN+rVV10 single point of a slab in our DFT code, 2 runs (184 atoms): 341 to 444 s each on 60 vCPUs (Intel Xeon).", "r²SCAN+rVV10 single point of a slab in our DFT code, 3 runs (64 to 120 atoms): 102 to 140 s each on 16 vCPUs (Intel Xeon)."]}